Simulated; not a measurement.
{"material": "P-6m2 TaN(10-10) on Fm-3m MgO(100)", "family": "metals on semiconductors and insulators", "design": {"substrate": "MgO", "film": "TaN P-6m2", "fit": 1}, "method": "One abrupt interface between two stoichiometric slabs in vacuum, at 0 K, with the film strained to the substrate. Indices are on the axes of each space group's standard setting. Each crystal was relaxed beforehand in r²SCAN+rVV10 in VASP. The learned potential PET-MAD ranked its faces and endings, and with D3 chose the arrangement, and but for magnetic metals and some other magnets set the film's thinning and inner displacements and each slab's far face, which DFT holds as they are. r²SCAN+rVV10 in our DFT code (PAW, 480 eV, dipole correction) relaxed up to 6 Å on each side of the interface, and the same atoms of each slab alone, for up to three pairs of endings. The values are those of the pair with the highest work of separation less the cost of its two cuts, which is the potential's less what the bare slabs gain in DFT. Band edges are those of the unstrained bulk crystals in HSE06, plus any spin–orbit shift from r²SCAN in VASP, lined up by the atoms' potentials in each slab's middle, and followed to the interface along any field there.", "check_against_measurements": {"summary": "The barriers were compared with published measurements on 249 pairs, whatever face was measured and with a pair's two barriers related by its measured gap, and were 0.45 eV off for electrons and 0.53 for holes (root mean square), with the largest misses on wide gaps. Their differences between two substrates under one metal beat predicting none, though for electrons only narrowly without the gaps of over 5 eV, but those between two metals on one substrate didn't: they were 0.44 eV off against 0.38, though 70% of those measured at 0.2 eV or more had the right sign. The works were compared with those of 62 pairs, mostly from liquid drops on ceramics or glass and then raised by 28% (the median by which the solid metals' calculated surface energies exceed their liquids' measured surface tensions), and were 0.76 J/m² too high on average, most of all on nitrides, SiC and diamond, and their differences were worse than predicting none (1.04 against 0.54 J/m²). The dipole is unchecked. Where two metals' barriers were calculated to differ by 0.65 eV or more, the measured difference was typically a third of that, so a ranking of metals is the calculation's, and may not hold in real contacts. The 25 electron barriers that were calculated at 0.6 eV or less, with 1.5 eV or more for holes, were 0.5 eV too low on average. About a fifth of the library was added after this comparison: most of its magnets, ordered alloys and semimetals, every crystal of over 24 atoms, and those with Pr, Nd or a noble gas. Eleven electron barriers with those metals, seven of them Cr's, were then 0.77 eV off, or 0.43 without Cr on BN, which was 2.2 eV too low. Three more were stopped unfinished.", "properties": {"electron barrier": {"bar": "missed, with an error in a change of substrate of 0.63 eV, against a bar of 0.40 and 1.31 for predicting no change", "least_change_taken_as_resolved": "0.65 eV"}, "hole barrier": {"bar": "missed, with an error in a change of substrate of 0.80 eV, against a bar of 0.40 and 1.71 for predicting no change", "least_change_taken_as_resolved": "0.8 eV"}}, "failed": {"a barrier's change between two metals on one substrate": "an error of 0.44 eV, against a bar of 0.40 and 0.38 for predicting no change", "work of separation": "an error in a change of 1.04 J/m², against a bar of 0.45 and 0.54 for predicting no change"}}, "known_limit": "Against measurements of liquid metals on crystals with a gap, this method's works of separation did worse than predicting no change. They are those of ideal, clean faces, and can be many times the measured ones, above all on diamond, SiC and nitrides. Our DFT code often warns that a k-mesh, which is shifted off Γ, lacks the crystal's symmetry. For 107 bulk crystals with that warning, the HSE06 gaps were within 0.1 eV of VASP's. Its effect on the slabs is untested.", "warnings": ["Nothing tests how far the two crystals would react in time, or whether this interface could be grown. Other faces, endings or oxygen contents can give very different values."], "substrate": {"formula": "MgO", "space_group": "Fm-3m", "lattice_lengths_A": [4.185, 4.185, 4.185], "face": "(100)", "cells_in_the_ending": 1, "outer_planes_before_relaxing": "MgO, MgO at 2.1 Å", "on_the_relaxed_bare_face": "each element's outermost atom lies at a depth of 0.0 Å for O and 0.0 Å for Mg", "hse06_gap_eV": 6.69, "r2scan_rvv10_gap_without_spin_orbit_coupling_eV": 5.78, "spin_orbit_coupling_included": false, "bare_ionisation_energy_eV": 6.4, "bare_electron_affinity_eV": -0.29}, "film": {"formula": "TaN", "space_group": "P-6m2", "lattice_lengths_A": [2.931, 2.931, 2.881], "face": "(10-10)", "cells_in_the_ending": 1, "outer_planes_before_relaxing": "N, Ta at 0.8 Å, N at 2.5 Å", "on_the_relaxed_bare_face": "each element's outermost atom lies at a depth of 0.0 Å for N and 0.6 Å for Ta", "note": "The lattice lengths are the unstrained crystal's, and the bare levels the strained film's.", "bare_work_function_eV": 5.41}, "fit": "1 cell of TaN(10-10) on 1 of MgO(100), with [1-210] along [011], in 8.8 Å² and 28 atoms; the film is strained by +2.7% and +1.0% in the plane and −0.5% along its normal", "values": {"electron_barrier_eV": 3.71, "hole_barrier_eV": 2.98, "work_of_separation_J_per_m2": 2.31, "shortest_distance_across_A": 2.06, "interface_dipole_eV": 1.99}, "standard_errors": {}, "definitions": {"electron_barrier_eV": "The substrate's conduction edge less the Fermi level.", "hole_barrier_eV": "The Fermi level less the substrate's valence edge.", "work_of_separation_J_per_m2": "The energy to part the interface into two relaxed slabs, with the film still strained.", "shortest_distance_across_A": "The shortest distance between an atom of the substrate and one of the film.", "interface_dipole_eV": "How far joining raises the film's levels against the substrate's, from where a common vacuum level puts them."}, "search": ["the learned potential PET-MAD, with D3's dispersion, relaxed 32 placings, and has a work of separation of 2.33 J/m² for this one", "MgO ends, before relaxing and in one cell of its face, in MgO, MgO at 2.1 Å", "TaN ends, before relaxing and in one cell of its face, in N, Ta at 0.8 Å, N at 2.5 Å"], "other_endings": [], "bonding": "shortest distance across 2.06 Å (N–Mg, the film's atom first); contacts within 1.17 times their covalent radii and 0.7 Å of both atoms' shortest: N–Mg 11.4 per nm² at 2.06 Å, Ta–O 11.4 per nm² at 2.54 Å", "structure": {"cell_A": [[2.959, 0.0, 0.0], [0.0, 2.959, 0.0], [0.0, 0.0, 43.2]], "symbols": "Mg O Mg O Mg O Mg O Mg O Mg O Mg O Mg O Mg O Ta N Ta N Ta N Ta N Ta N", "substrate_atoms": 18, "positions_from_the_learned_potential_A": [[2.96, 2.96, 6.87], [1.48, 1.48, 6.86], [1.48, 1.48, 8.96], [2.96, 2.96, 8.98], [2.96, 2.96, 11.06], [1.48, 1.48, 11.07], [1.48, 1.48, 13.16], [0.0, 2.96, 13.16], [0.0, 0.0, 15.25], [1.48, 1.48, 15.25], [1.48, 1.48, 17.34], [2.96, 0.0, 17.34], [0.0, 2.96, 19.44], [1.48, 1.48, 19.42], [1.48, 1.48, 21.54], [0.0, 0.0, 21.51], [0.0, 2.96, 23.62], [1.48, 1.48, 23.62], [1.48, 1.48, 36.34], [0.0, 0.0, 35.56], [0.0, 1.48, 33.87], [1.48, 0.0, 33.03], [1.48, 1.48, 31.35], [0.01, 0.0, 30.51], [0.01, 1.48, 28.82], [1.49, 0.0, 28.0], [1.49, 1.48, 26.25], [0.01, 2.96, 25.67]], "relaxed_positions_A": [[2.96, 2.96, 6.87], [1.48, 1.48, 6.86], [1.48, 1.48, 8.96], [2.96, 2.96, 8.98], [2.96, 2.96, 11.06], [1.48, 1.48, 11.07], [1.48, 1.48, 13.16], [0.0, 2.96, 13.16], [0.0, 0.0, 15.25], [1.48, 1.48, 15.25], [1.48, 1.48, 17.34], [2.96, 0.0, 17.34], [0.0, 2.96, 19.44], [1.48, 1.48, 19.44], [1.48, 1.48, 21.55], [0.0, -0.0, 21.54], [0.0, 2.96, 23.63], [1.48, 1.48, 23.67], [1.48, 1.48, 36.32], [-0.0, 0.0, 35.54], [-0.0, 1.48, 33.85], [1.48, -0.0, 33.01], [1.48, 1.48, 31.33], [0.0, 0.0, 30.49], [0.0, 1.48, 28.81], [1.48, 0.0, 27.99], [1.48, 1.48, 26.21], [0.0, 2.96, 25.69]], "largest_force_eV_per_A": 0.063}, "run_times": ["structure search with the learned potential PET-MAD and D3 (28 atoms): 85 s on 16 vCPUs (AMD EPYC).", "r²SCAN+rVV10 potentials and edges of a bulk crystal in our DFT code (2 atoms): 6 s on 16 vCPUs (Intel Xeon).", "HSE06 band edges of a bulk crystal in our DFT code (2 atoms): 4 s on 16 vCPUs (AMD EPYC).", "r²SCAN+rVV10 relaxation of a slab in our DFT code, 3 runs (10 to 28 atoms): 19 to 110 s each on 16 vCPUs (AMD EPYC, Intel Xeon).", "r²SCAN+rVV10 single point of a slab in our DFT code, 3 runs (10 to 28 atoms): 9 to 46 s each on 16 vCPUs (AMD EPYC, Intel Xeon)."]}